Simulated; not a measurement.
{"property": "how strain changes a point defect's energies", "host": "monoclinic HfO2", "formula": "HfO2", "defect": "La on a site of Hf paired with Si on a site of Hf", "symbol": "La_Hf–Si_Hf", "method": "Plane-wave PAW DFT, in a supercell of 144 sites with one k-point away from Γ, Gaussian smearing of 0.01 eV and no symmetry, at 0 K and without vibrations, dispersion or spin–orbit coupling. Each charge starts from its own lowest site, structure and spin, which a search of many sites, rebonded shapes and random moves had found in r²SCAN and HSE06, without strain and with an older build. HSE06 relaxed the atoms to 0.005 eV/Å without strain, and to 0.01 at each strain of the series. DD-r²SCAN and r²SCAN each moved the atoms again, without strain. Each method has its own lattice and elastic constants, and its cutoff's middle is 510 eV in HSE06, 570 eV in DD-r²SCAN and 570 eV in r²SCAN. DD-r²SCAN is a dielectric-dependent global hybrid on r²SCAN, whose 22.0% of exact exchange is the inverse of r²SCAN's optical permittivity. Each relaxed cell was searched for lower electronic states. A strained one starts from the unstrained structure and magnetic order, so another form may come lower under strain. Dipoles come from the stress less the perfect supercell's, averaged over the defect's own symmetry. Charged formation energies have Kumagai and Oba's correction, with r²SCAN's static permittivity and its slope in the strain. Their dipoles take the band edge's own slope, in place of the program's estimated offset.", "known_error": "Against measurements, and as a share of their mean size, HSE06 missed the volumes of 12 dopants in Si, Ge, GaAs and diamond by 20% on average, the pressure shifts of 16 levels in Si, Ge, GaAs and InP by 19%, and the traceless dipoles of 6 defects in Si and diamond by 26%, with every clear sign right. Most of those levels' shifts are largely the band's own. No other host was checked, and so no oxide or nitride.", "definitions": "Strain and stress are positive in tension. The conventional cell's a lies along x and its b in the plane of x and y, and tensors are listed as xx, yy, zz, yz, xz and xy. The elastic dipole is minus the formation energy's slope in the strain, with the atoms' chemical potentials fixed. The relaxation volume is that energy's slope in the pressure, where 1 Å³ is 6.24 meV/GPa. It's the crystal's change of volume at a fixed number of sites. An atom's listed neighbours are only its nearest, and may leave out bonds that are over about a tenth longer. A charged defect's values depend on where its electrons go, and have the Fermi level tied to the valence band's top unless they name the conduction band. Where a strain splits either edge, dipoles and slopes take its mean, while the series takes the highest valence state and the lowest conduction one. Under biaxial strain the crystal is a film on the named plane with a free face, and under uniaxial stress a bar along the named direction with free sides, both by linear elasticity. The values hold only for the printed form and its copies under the host's symmetry. Any form on an unlike site or along an unlike bond wasn't strained, though it can lie close in energy and have slopes of the other sign.", "notes": ["By the search it can also take the charge -3, 0 and +2, at which it wasn't strained."], "host_crystal": {"space_group": "P2_1/c", "a_b_c_Å": {"HSE06": [5.127, 5.174, 5.302], "DD-r²SCAN": [5.102, 5.164, 5.274], "r²SCAN": [5.113, 5.182, 5.295]}, "β_in_HSE06_degrees": 99.6, "volume_per_atom_Å3": {"HSE06": 11.56, "DD-r²SCAN": 11.42, "r²SCAN": 11.53}, "bulk_modulus_GPa": {"HSE06": 209, "DD-r²SCAN": 202, "r²SCAN": 195}, "elastic_constants_in_HSE06_GPa": {"C11": 358, "C12": 180, "C13": 107, "C15": 45, "C22": 421, "C23": 174, "C25": -9, "C33": 305, "C35": 2, "C44": 97, "C46": -11, "C55": 101, "C66": 141}, "band_gap_eV": {"HSE06": 5.72, "DD-r²SCAN": 6.59, "r²SCAN": 4.59}, "gap_under_pressure_meV_per_GPa": {"HSE06": 0.4, "DD-r²SCAN": 7.8, "r²SCAN": 5.4}, "dipole_to_add_per_unit_charge_for_the_conduction_band_in_HSE06_eV": [0.9, 1.7, -2.1, 0.0, -2.7, 0.0]}, "states": [{"charge": -1, "net_spin_μB": 0, "structure_in_HSE06": {"point_group_within_0.1_Å": "1", "in_words": "One La has 7 O at 2.22 to 2.52 Å and 1 Si at 3.08 Å, and lies 0.29 Å from a site of Hf, which in the perfect crystal has 7 neighbours at a mean 2.15 Å. One Si has 4 O at 1.62 to 1.70 Å, and lies 0.55 Å from a site of Hf, which in the perfect crystal has 7 neighbours at a mean 2.15 Å. The host's other largest moves are O by 0.77 Å, O by 0.55 Å, O by 0.50 Å and O by 0.43 Å.", "nearest_atoms_Å": ["La -0.88 0.10 -1.26", "Si 0.87 -0.10 1.26", "O -0.36 0.90 0.94", "O 0.16 -1.44 1.92", "O 1.10 -0.75 -0.25", "O 1.88 0.90 2.19", "O 0.16 1.94 -1.94", "O -1.93 -1.36 -2.69", "O -2.27 -1.40 0.10", "O -2.26 1.35 -2.91", "O -2.71 1.41 -0.12", "O 0.91 -1.40 -3.16", "O 3.41 -1.51 -0.14"]}, "Bader_charges_and_volumes_in_HSE06": "La +2.20 e and 16.5 Å³; Si +3.28 e and 3.1 Å³; the perfect host's Hf +2.77 e and 9.8 Å³; the perfect host's O -1.39 e and 12.5 Å³", "elastic_dipole_eV": {"HSE06": [20.5, 8.2, 13.0, -9.0, -1.5, -4.0], "DD-r²SCAN": [21.7, 8.5, 14.5, -9.9, -1.4, -4.0], "r²SCAN": [21.2, 8.6, 13.9, -9.3, -1.1, -3.9]}, "relaxation_volume_Å3": {"HSE06": 12.1, "DD-r²SCAN": 14.0, "r²SCAN": 13.8}, "relaxation_volume_with_the_Fermi_level_at_the_conduction_band_Å3": {"HSE06": 12.0, "DD-r²SCAN": 12.7, "r²SCAN": 13.0}, "slopes_of_the_formation_energy": {"meV_per_%_of_biaxial_strain": {"(0 0 1)": {"HSE06": -173, "DD-r²SCAN": -168, "r²SCAN": -169}}, "meV_per_%_of_strain_under_uniaxial_stress": {"[1 0 0]": {"HSE06": -165, "DD-r²SCAN": -180, "r²SCAN": -171}}}}], "agreement_of_the_methods": "Each of the defect's volumes and slopes has 3 methods. Of the 4 that aren't close to zero, they agree on every sign, and their range is a median 8% of the largest size.", "series_in_HSE06": {"hydrostatic_pressure": {"volume_change_%": [-1.5, 0.0, 1.5], "pressure_GPa": [3.05, 0.0, -3.16], "band_gap_eV": [5.732, 5.718, 5.723], "charge_-1": {"change_in_formation_energy_meV": [238, 0, -234], "mean_distance_from_La_to_its_5_nearest_O_Å": [2.341, 2.349, 2.36], "mean_distance_from_Si_to_its_4_nearest_O_Å": [1.662, 1.661, 1.662]}}, "biaxial_strain_on_(0 0 1)": {"strain_%": [-2.0, -1.0, 0.0, 1.0, 2.0], "stress_GPa": [-8.91, -4.41, 0.0, 4.24, 8.28], "volume_change_per_unit_strain": 1.08, "band_gap_eV": [5.882, 5.782, 5.718, 5.67, 5.63], "rise_of_the_valence_top_beyond_its_mean_slope_meV": [-37, -8, 0, -7, -28], "charge_-1": {"change_in_formation_energy_meV": [295, 158, 0, -185, -399], "mean_distance_from_La_to_its_5_nearest_O_Å": [2.328, 2.338, 2.349, 2.361, 2.373], "mean_distance_from_Si_to_its_4_nearest_O_Å": [1.654, 1.658, 1.661, 1.664, 1.665]}}, "uniaxial_stress_along_[1 0 0]": {"strain_%": [-1.0, 0.0, 1.0], "stress_GPa": [-2.48, 0.0, 2.59], "volume_change_per_unit_strain": 0.49, "band_gap_eV": [5.737, 5.718, 5.7], "charge_-1": {"change_in_formation_energy_meV": [159, 0, -169], "mean_distance_from_La_to_its_5_nearest_O_Å": [2.348, 2.349, 2.352], "mean_distance_from_Si_to_its_4_nearest_O_Å": [1.661, 1.661, 1.661]}}}, "run_times": ["HSE06 relaxation and search for lower states of the perfect supercell, in the DFT code (144 atoms): 42 s on one H200.", "HSE06 relaxation and search for lower states, in the DFT code (144 atoms): 46 s on one H100.", "HSE06 relaxations and searches for lower states under strain of the perfect supercell, in the DFT code, 2 runs (144 atoms): 76 to 92 s each on one H200.", "HSE06 relaxations and searches for lower states under strain of the perfect supercell, in the DFT code (144 atoms): 138 s on one H100.", "HSE06 relaxations and searches for lower states under strain, in the DFT code (144 atoms): 321 s on one H100.", "DD-r²SCAN relaxation and search for lower states of the perfect supercell, in the DFT code (144 atoms): 56 s on one H200.", "DD-r²SCAN relaxation and search for lower states, in the DFT code (144 atoms): 58 s on one H100.", "r²SCAN relaxation and search for lower states of the perfect supercell, in the DFT code (144 atoms): 178 s on 16 vCPUs (AMD EPYC).", "r²SCAN relaxation and search for lower states, in the DFT code (144 atoms): 255 s on 16 vCPUs (Intel Xeon 6975P-C)."]}